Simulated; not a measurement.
{"property": "ideal tensile strength", "host": "AlN", "host_structure": "wurtzite", "load": "tension along [0 0 0 1]", "guest": "Te on 1 of 8 N sites", "cell": "Al8N7Te", "series": ["The ideal strength of wurtzite AlN in tension along [0 0 0 1], with a guest on 1 of 8 N sites", "The ideal strength of wurtzite AlN in tension along [0 0 0 1], by its share of Te on N sites"], "definition": "The crystal is stretched along [0 0 0 1], which is z, with its atoms and the other five stresses relaxed. The x axis is along [2 -1 -1 0]. The guests form an ordered, neutral superlattice, whether or not so much would dissolve. Its planes of guests can set the peak, so a random solution's strength may be quite different. The ideal strength is the first peak of the true stress against the engineering strain, along a path that keeps the cell's periodicity and the symmetry that the load leaves. It is an upper bound for a crystal with no defects, and real ones usually fail far below it. But where a guest's first peak comes at under 65% of the strain of the pure host's, its path is followed on, and a clearly higher peak is given in its place, unless the cell keeps a strain of over 5% along the load, or a change in energy of over 0.2 eV, once it's unloaded from there.", "method": "r²SCAN, PBEsol and RPBE each relaxed the crystal and followed its own path, in VASP 6.6.1 (a patched build), in a cell of 16 atoms with 576 k-points and Gaussian smearing of 0.1 eV. All values are from plane waves to 600 eV and the PAW datasets Al, N_GW_new and Te (but Te_GW in HSE06). Stresses were corrected for the basis's Pulay stress. An optimiser of ours relaxed whatever the load's symmetry leaves free, until what was left should change the stress by about 1% or 0.02 GPa, though a point, even the peak, can be some 6% high where the crystal is about to give way. The highest point was then nudged, within that symmetry, and relaxed again more tightly. A fall of under 2% or 0.1 GPa isn't counted as a peak. The peak is the highest calculated point, so its strain can be off by half a step, and its stress can be about 2% low. HSE06 is a single point at r²SCAN's peak, on 18 k-points. Its stress is the slope of its energy along that path, with r²SCAN's change to the finer mesh added, so it only estimates its own peak. The runs had collinear spin, from a moment on the guest. With no load, the cell was also relaxed from a shake, which found nothing over 0.015 eV lower. It was then relaxed with each unlike bond of the guest pulled open by 1 Å, which led to a magnetic state of the same form that is 0.30 eV lower, and was kept. The pure host's path, on its own usual k-mesh, was tested near its highest stress, and further back if it was unstable there. The test took the phonons by finite displacements (Phonopy), at the 8 wavevectors of a supercell of 32 atoms with 81 k-points, and long waves in every direction from the elastic constants under that stress. It misses instabilities at other wavevectors, and any that has healed by that strain. Wavevectors are in the conventional cell's reciprocal vectors. Gaps are those on the k-mesh. There is no spin–orbit coupling, zero-point motion or temperature.", "known_errors": "Values of this sort haven't been checked against measurements. In a sample of cases, a finer k-mesh with less smearing moved most peaks by under 1%, but several metals' by up to 7%. Where a curve pauses, the mesh can also decide whether that pause counts as the first peak, and so change the value severalfold. Single points in a second code, our DFT code, on the same structures gave most peak stresses within 2%, and all over 1 GPa within 6%. Where PBEsol's peak was estimated in the same way as HSE06's, as a test, it missed that functional's own by 1% at the median, but by over 10% in a few cases. ", "peak_stress_GPa": {"r2SCAN": 22.3, "PBEsol": 21.9, "RPBE": 18.0, "HSE06": 22.3}, "agreement": "The methods span 4.3 GPa, or 20% of their mean size.", "strain_at_the_peak_percent": {"r2SCAN": 8.8, "PBEsol": 9.4, "RPBE": 8.8}, "how_the_path_ends": {"r2SCAN": "The stress passes through a smooth peak. Followed on, it climbs to 24.7 GPa at a strain of 19.6%. But that is another structure's peak, since the cell, once unloaded from there, is left with a strain of 3.0% along the load and 4% more volume, and lies 0.39 eV above its start.", "PBEsol": "The stress passes through a smooth peak. Followed on, it climbs to 23.7 GPa at a strain of 20.0%. But that is another structure's peak, since the cell, once unloaded from there, is left with a strain of 2.9% along the load and 4% more volume, and lies 0.45 eV above its start.", "RPBE": "The stress falls steeply or the crystal gives way between the peak and a strain of 9.1%. Followed on, it climbs to 20.3 GPa at a strain of 18.4%. But that is another structure's peak, since the cell, once unloaded from there, is left with a strain of 3.2% along the load and 4% more volume, and lies 0.30 eV above its start."}, "earlier_instability": "Whether a distortion that the path forbids sets in earlier wasn't tested. In r²SCAN, in the pure host, no tested phonon or long wave is clearly unstable at a strain of 15.0%, where the stress is 100% of its highest.", "pure_host_peak_stress_on_the_same_k_points_GPa": {"r2SCAN": 42.7, "PBEsol": 41.1, "RPBE": 35.5}, "change_from_the_pure_host_percent": {"r2SCAN": -47.7, "PBEsol": -46.6, "RPBE": -49.2}, "agreement_on_the_change": "The methods agree on the sign. They span 2.6 percentage points, or 5% of their mean size.", "unstrained_crystal": {"space_group": "P3m1 (156)", "conventional_cell_to_which_the_indices_refer_as_a_mean_over_the_supercell": {"r2SCAN": {"a_ang": 3.251, "c_ang": 5.264, "gamma": 120.0}, "PBEsol": {"a_ang": 3.257, "c_ang": 5.274, "gamma": 120.0}, "RPBE": {"a_ang": 3.296, "c_ang": 5.337, "gamma": 120.0}}, "volume_that_the_guest_adds_good_to_about_1_r2SCAN_ang3": 26.6, "guest_moment_r2SCAN_muB": 0.0, "structure_r2SCAN": {"cell_ang": [[0.0, 0.0, 5.264], [6.503, 0.0, 0.0], [3.251, 5.632, 0.0]], "atoms_ang": ["Al 6.503 1.877 4.654", "Al 1.994 0.726 2.778", "N 1.682 0.906 4.647", "Al 4.861 4.684 5.314", "Al 6.503 4.180 2.778", "N 4.825 4.663 1.977", "N 6.503 3.820 4.647", "Al 3.251 1.895 5.314", "Al 4.509 0.726 2.778", "N 3.251 1.937 1.977", "N 4.821 0.906 4.647", "Al 8.144 4.684 5.314", "Al 3.251 3.754 2.640", "N 8.180 4.663 1.977", "N 3.251 3.754 4.633", "Te 6.503 1.877 1.913"]}}, "path_r2SCAN": {"columns": ["strain_percent", "stress_GPa", "energy_meV_per_atom", "volume_change_percent", "strain_along_x_percent", "strain_along_y_percent", "the_Al–N_bond_that_stretches_most_ang", "gap_eV", "moment_muB_per_cell"], "rows": ["0.0 | 0.0 | 0.0 | 0.0 | 0.0 | 0.0 | 1.993 | 0.55 | 1.0", "1.0 | 3.21 | 1.2 | 0.6 | -0.2 | -0.2 | 2.012 | 0.53 | 1.0", "2.5 | 7.87 | 7.4 | 1.7 | -0.4 | -0.4 | 2.043 | 0.49 | 1.0", "5.0 | 15.0 | 28.8 | 3.4 | -0.8 | -0.8 | 2.118 | 0.41 | 1.0", "6.2 | 18.0 | 44.0 | 4.3 | -0.9 | -0.9 | 2.174 | 0.36 | 1.0", "7.5 | 20.7 | 61.9 | 5.2 | -1.1 | -1.1 | 2.232 | 0.3 | 1.0", "8.8 | 22.3 | 81.7 | 6.2 | -1.2 | -1.2 | 2.363 | 0.26 | 1.0", "9.4 | 22.3 | 92.0 | 6.7 | -1.2 | -1.2 | 2.489 | 0.25 | 1.0"]}, "path_PBEsol_strain_percent_and_stress_GPa": "0.0 0.01; 1.0 2.97; 2.5 7.28; 5.0 13.9; 7.5 19.4; 8.8 21.3; 9.4 21.9; 10.0 21.8", "path_RPBE_strain_percent_and_stress_GPa": "0.0 0.01; 1.0 2.82; 2.5 6.86; 5.0 12.9; 6.2 15.4; 7.5 17.5; 8.1 18.0; 8.8 18.0", "at_the_highest_stress_r2SCAN": {"space_group": "P3m1 (156)", "stresses_xx_yy_zz_yz_xz_xy_GPa_tension_positive": [-0.03, -0.03, 22.3, 0.0, 0.0, 0.0], "bonds_in_the_cell_with_their_lengths_unstrained_and_here_ang": ["1 Al–N: 1.99 to 2.36", "3 Al–N: 1.93 to 2.07", "3 Al–N: 1.90 to 1.99", "1 Al–Te: 2.52 to 2.62", "6 Al–N: 1.92 to 1.95", "6 Al–N: 1.97 to 1.99", "3 Al–Te: 2.46 to 2.47", "3 Al–N: 1.93 to 1.93", "3 Al–N: 1.98 to 1.96", "3 Al–N: 1.94 to 1.92"], "structure": {"cell_ang": [[0.0, 0.0, 5.725], [6.426, 0.0, 0.0], [3.213, 5.565, 0.0]], "atoms_ang": ["Al 6.426 1.855 5.155", "Al 1.950 0.729 3.056", "N 1.657 0.898 5.022", "Al 4.805 4.629 5.787", "Al 6.426 4.107 3.056", "N 4.792 4.622 2.131", "N 6.426 3.769 5.022", "Al 3.213 1.871 5.787", "Al 4.476 0.729 3.056", "N 3.213 1.886 2.131", "N 4.769 0.898 5.022", "Al 8.046 4.629 5.787", "Al 3.213 3.710 2.753", "N 8.060 4.622 2.131", "N 3.213 3.710 5.115", "Te 6.426 1.855 2.052"]}}, "gaps_there_on_HSE06's_mesh_eV": {"HSE06": 0.57, "r2SCAN": 0.26}, "run_times": ["r²SCAN relaxation of the crystal, in VASP, 2 runs (4 atoms): 35 to 196 s each on 16 vCPUs (AMD EPYC).", "r²SCAN relaxations of the crystal with its guest, in VASP (16 atoms): 1,042 s on 32 vCPUs (AMD EPYC).", "r²SCAN relaxation of the crystal, in VASP, 4 runs (16 atoms): 1,091 to 2,744 s each on 32 vCPUs (AMD EPYC, Intel Xeon).", "r²SCAN relaxations along the path, in VASP, 11 runs (16 atoms): 670 to 2,350 s each on 32 vCPUs (AMD EPYC, Intel Xeon).", "r²SCAN relaxations along the path, in VASP, 3 runs (4 atoms): 107 to 1,314 s each on 16 vCPUs (AMD EPYC, Intel Xeon).", "r²SCAN phonons and stiffness of the unstrained crystal, in VASP (32 atoms): 849 s on 32 vCPUs (AMD EPYC).", "r²SCAN phonons and stiffness of the strained crystal, in VASP (32 atoms): 765 s on 32 vCPUs (AMD EPYC).", "HSE06 single point at the peak, in VASP (16 atoms): 437 s on 32 vCPUs (AMD EPYC).", "r²SCAN single point at the peak, in VASP (16 atoms): 49 s on 32 vCPUs (Intel Xeon).", "PBEsol relaxation of the crystal, in VASP, 2 runs (16 atoms): 294 to 602 s each on 32 vCPUs (AMD EPYC, Intel Xeon).", "PBEsol relaxations along the path, in VASP, 7 runs (16 atoms): 450 to 2,086 s each on 32 vCPUs (AMD EPYC, Intel Xeon).", "PBEsol relaxation of the crystal, in VASP (4 atoms): 33 s on 16 vCPUs (AMD EPYC).", "PBEsol relaxations along the path, in VASP (4 atoms): 190 s on 16 vCPUs (AMD EPYC).", "RPBE relaxation of the crystal, in VASP, 2 runs (16 atoms): 368 to 1,113 s each on 32 vCPUs (AMD EPYC).", "RPBE relaxations along the path, in VASP, 9 runs (16 atoms): 167 to 1,972 s each on 32 vCPUs (AMD EPYC, Intel Xeon).", "RPBE relaxation of the crystal, in VASP (4 atoms): 41 s on 16 vCPUs (Intel Xeon).", "RPBE relaxations along the path, in VASP (4 atoms): 181 s on 16 vCPUs (AMD EPYC)."]}